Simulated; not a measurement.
{"series": "O replaced by 2 Br (1 for each (1×1) cell), on bare (111) faces of the class: oxide", "what_changes": "the material, and with it the slab's cell and thickness", "about": "These values are gathered from the members' own records, and the series may have further members that aren't given here. A pair of members is compared in the methods that have both. The methods disagree on it if two put it in opposite orders, each by more than any stated margin, and it's otherwise too close to tell if one is within that margin. Signs are counted likewise. A percentage is null where the mean size is within the margin. Agreement between methods doesn't show that they're right.", "quantities": [{"quantity": "the mean energy of O(surface) + 2 HBr(g) → 2 Br(surface) + H₂O(g), in eV", "methods_and_checks": ["r²SCAN+rVV10, on the lowest structures that a search on learned potentials and DFT's relaxations found. A mean or a change counts from the starting surface. RPBE, rev-vdW-DF2 and HSE06 are single points on the r²SCAN+rVV10 structures and lattice, and of those only rev-vdW-DF2 has dispersion. The cell keeps the untreated lattice, so a modified layer can be strained. Energies have no zero-point, thermal or spin–orbit terms, and none is a barrier. These values haven't been checked against measurements."], "members": [{"member": "bare bixbyite In₂O₃(111), at 0.6 per nm²", "note": "The added atoms lie on the surface, and break none of its back bonds.", "r²SCAN+rVV10": -3.65, "RPBE": -2.53, "rev-vdW-DF2": -3.2, "HSE06": -3.29}, {"member": "bare bixbyite Y₂O₃(111), at 0.5 per nm²", "note": "The added atoms lie on the surface, and break none of its back bonds.", "r²SCAN+rVV10": -4.06, "RPBE": -2.99, "rev-vdW-DF2": -3.6, "HSE06": -3.73}], "agreement": {"margin": 0.03, "all methods": {"on_each_member's_sign": {"agree": 2, "disagree": 0}, "on_each_pair's_order": {"agree": 1, "disagree": 0}}, "RPBE against r²SCAN+rVV10": {"on_each_member's_sign": {"agree": 2, "disagree": 0}, "on_each_pair's_order": {"agree": 1, "disagree": 0}, "mean_difference": 1.09, "mean_absolute_difference_as_percent_of_the_mean_size": 28.4, "mean_absolute_difference_in_changes_between_members_as_percent_of_their_mean_size": 12.2}, "rev-vdW-DF2 against r²SCAN+rVV10": {"on_each_member's_sign": {"agree": 2, "disagree": 0}, "on_each_pair's_order": {"agree": 1, "disagree": 0}, "mean_difference": 0.455, "mean_absolute_difference_as_percent_of_the_mean_size": 11.8, "mean_absolute_difference_in_changes_between_members_as_percent_of_their_mean_size": 2.4}, "HSE06 against r²SCAN+rVV10": {"on_each_member's_sign": {"agree": 2, "disagree": 0}, "on_each_pair's_order": {"agree": 1, "disagree": 0}, "mean_difference": 0.345, "mean_absolute_difference_as_percent_of_the_mean_size": 8.9, "mean_absolute_difference_in_changes_between_members_as_percent_of_their_mean_size": 7.3}}}, {"quantity": "the rise of the vacuum level over the slab's inside, in eV", "methods_and_checks": ["r²SCAN+rVV10, on the lowest structures that a search on learned potentials and DFT's relaxations found. A mean or a change counts from the starting surface. RPBE, rev-vdW-DF2 and HSE06 are single points on the r²SCAN+rVV10 structures and lattice, and of those only rev-vdW-DF2 has dispersion. The cell keeps the untreated lattice, so a modified layer can be strained. Energies have no zero-point, thermal or spin–orbit terms, and none is a barrier. These values haven't been checked against measurements."], "members": [{"member": "bare bixbyite In₂O₃(111), at 0.6 per nm²", "r²SCAN+rVV10": 0.23, "RPBE": 0.23, "rev-vdW-DF2": 0.19, "HSE06": 0.26}, {"member": "bare bixbyite Y₂O₃(111), at 0.5 per nm²", "r²SCAN+rVV10": 0.39, "RPBE": 0.38, "rev-vdW-DF2": 0.35, "HSE06": 0.4}], "agreement": {"margin": 0.03, "all methods": {"on_each_member's_sign": {"agree": 2, "disagree": 0}, "on_each_pair's_order": {"agree": 1, "disagree": 0}}, "RPBE against r²SCAN+rVV10": {"on_each_member's_sign": {"agree": 2, "disagree": 0}, "on_each_pair's_order": {"agree": 1, "disagree": 0}, "mean_difference": -0.005, "mean_absolute_difference_as_percent_of_the_mean_size": 1.6, "mean_absolute_difference_in_changes_between_members_as_percent_of_their_mean_size": 6.3}, "rev-vdW-DF2 against r²SCAN+rVV10": {"on_each_member's_sign": {"agree": 2, "disagree": 0}, "on_each_pair's_order": {"agree": 1, "disagree": 0}, "mean_difference": -0.04, "mean_absolute_difference_as_percent_of_the_mean_size": 12.9, "mean_absolute_difference_in_changes_between_members_as_percent_of_their_mean_size": 0.0}, "HSE06 against r²SCAN+rVV10": {"on_each_member's_sign": {"agree": 2, "disagree": 0}, "on_each_pair's_order": {"agree": 1, "disagree": 0}, "mean_difference": 0.02, "mean_absolute_difference_as_percent_of_the_mean_size": 6.5, "mean_absolute_difference_in_changes_between_members_as_percent_of_their_mean_size": 12.5}}}]}